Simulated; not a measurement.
{"reaction": "SiH2Cl2 + (CH3)2NNH2 → SiH2ClNHN(CH3)2 + HCl", "what": "Protolysis in the gas: the CH3N(CH3)NH of (CH3)2NNH2 takes the place of Cl on Si, and that leaves with its H.", "about": "One reaction of two uncharged molecules in the gas. The first is a precursor for atomic layer or chemical vapour deposition, a fragment of one or the product of its earlier exchanges, and the other a co-reactant, etchant, by-product or radical that it may meet. Such reactions run where doses overlap, and are only analogues of those on a surface. The reaction was listed by rule, so the same pair may react faster in another way, and its molecules may never have been made. Each is taken as a monomer, though some, such as BH3 and many of Al's, dimerise. Formulas show which atoms are joined, and no multiple bonds.", "method": {"program": "PySCF 2.15.1, in Gaussian basis sets with density fitting. Elements beyond Kr have scalar-relativistic core potentials, and lighter ones no relativity.", "search": "The learned potential OrbMol-v2 searched each molecule's shapes, conformers and spins. It sought the path from random guesses with the bonds half made, and by drawing the free molecules together, and followed each saddle down on both sides. Isomers of one complex are taken to interconvert freely.", "structures": "The lowest few forms of each molecule and the lowest path's saddles were relaxed in ωB97X-D3(BJ), in def2-TZVP with def2-SVP on C and H. So were that path's intermediates, and the reactants' complex and the deepest one where the potential binds them by over 34 kJ/mol, in one whole spin. That functional also gave the harmonic vibrations (by finite differences), the dipoles, the Mayer bond orders and the Hirshfeld charges, whose free atoms are spherical, spin-restricted Hartree–Fock ones.", "energies": "Single points on those structures in def2-TZVPD, with no counterpoise correction. ωB97M-V is the main method, and each molecule has the spin that is lowest in it. Open shells are unrestricted, and so is a singlet saddle, pair's complex or molecule with a partly filled d shell, where ωB97X-D3(BJ) finds that lower. Those states were tested for stability only in that functional, from which the others start. The d⁰ molecules of Cr, Ru and Os were tested too, unless a doubt says otherwise, but are taken as open shells only where all four functionals prefer that by 8 kJ/mol or more, since exact exchange favours it. Other singlet molecules are restricted and untested. r²SCAN has no exact exchange, and usually puts barriers too low. Spin–orbit coupling is left out, but for the levels of free O, OH and halogen atoms, which are from separate first-order PBE0 runs in our DFT code.", "CCSD(T)": "On restricted Hartree–Fock orbitals with a frozen core, in def2-TZVPP, plus MP2's change on going to def2-QZVPP. It isn't extrapolated to a complete basis. Transition metals' outer s and p shells, and the d shells of Ga to Br and In to I, are correlated in these valence bases with no counterpoise correction, which overbinds their saddles and complexes (by up to 26 kJ/mol, or 39%, in a few tests in MP2).", "thermal_terms": "Ideal gases at 1 bar, of rigid rotors with unscaled harmonic vibrations, each in one conformer. The entropy of modes under about 100 cm⁻¹ is damped by Grimme's formula. All the methods share these terms.", "rates": "Transition-state theory from the free reactants over each saddle, with Eckart's tunnelling. That is in series with their meeting, as hard spheres 5 Å across, and with the products' parting, by detailed balance with such a meeting (or for a single product, with its falling apart at kT/h). They're forward rates, in the limit of high pressure, with any complex in a steady state. An error of 10 kJ/mol changes one eightfold at 300 °C. The shared entropies' error can be tenfold too, and isn't in the spread."}, "known_errors": ["Against measurements on small molecules, ωB97M-V missed three of our five marks. Its reaction enthalpies are off by 7 kJ/mol on average (8%) in 27 cases with no transition metal, which passed, and by 20 (24%) in 14 with one, which missed. Its 16 rates of abstraction are off threefold on average, which passed. Its 12 other rates are off twentyfold, and their changes between like cases by 106%, which missed. The worst are its only two of transition metals: Ti(NMe2)4 with NH3 is ten million times too slow, for no known reason, and Fe(CO)4 with H2, which changes spin, 20,000 times too fast. Its 20 activation energies are off by 7 kJ/mol (42%), which missed. In that order CCSD(T), which lacks that Ti case, is off by 6%, 16%, elevenfold, eightfold and 21%. Four more cases have no calculated rate. Nearly all the rates are of silanes and germanes, and none is of Mo, W, Ru, Rh or Ir, nor of an exchange between centres, a silylation, an addition to an oxo or a transfer of O.", "In 47 random cases with a rate, most of them small, a separate search from other random starts gave one over ten times higher in 1 (2%), by 300,000 times, and over ten times lower in 2.", "DFT refines only the potential's lowest saddle for a stage, unless that fails. "], "molecules": {"SiH2Cl2": {"spin": "singlet", "reacting_bonds": ["Si–Cl 2.04 Å, order 1.18"], "charges_e": ["Si +0.35"], "dipole_D": 1.23, "symmetry_number": 2}, "(CH3)2NNH2": {"spin": "singlet", "reacting_bonds": ["H–N 1.01 Å, order 0.99"], "dipole_D": 1.7, "symmetry_number": 1}, "SiH2ClNHN(CH3)2": {"spin": "singlet", "reacting_bonds": ["Si–N 1.70 Å, order 1.17; summed over that group's 2 donor atoms, 1.21"], "charges_e": ["Si +0.37"], "dipole_D": 2.72, "symmetry_number": 1}, "HCl": {"spin": "singlet", "reacting_bonds": ["H–Cl 1.28 Å, order 0.99"], "dipole_D": 1.26, "symmetry_number": 1}}, "reaction_enthalpy_at_298_K_kJ_mol": {"ωB97M-V": 21.2, "PW6B95-D3(BJ)": 23.9, "PBE0-D3(BJ)": 24.0, "r²SCAN-D4": 24.3, "CCSD(T)": 19.7, "range": "4.6 kJ/mol, 20% of their mean size", "signs": "agree"}, "of_which_zero_point_kJ_mol": -12.2, "reaction_entropy_at_298_K_J_mol_K": -22.4, "ωB97M-V_reaction_free_energy_at_1_bar_kJ_mol": {"100 °C": 30.0, "200 °C": 32.7, "300 °C": 35.3, "400 °C": 37.9}, "paths": [{"whole_spin": "singlet", "tries": 184, "path": "The lowest found. A lower one may exist.", "stages": [{"imaginary_mode_cm-1": "126i", "enthalpy_over_the_free_reactants_at_298_K_kJ_mol": {"ωB97M-V": 30.4, "PW6B95-D3(BJ)": 34.4, "PBE0-D3(BJ)": 21.8, "r²SCAN-D4": 21.2, "CCSD(T)": 32.7, "range": "13.2 kJ/mol, 47% of their mean size", "signs": "agree"}, "of_which_zero_point_kJ_mol": -2.9, "entropy_at_298_K_J_mol_K": -176.2, "parting": ["Si–Cl 3.04 Å, order 0.20", "H–N 1.16 Å, order 0.59"], "forming": ["Si–N 1.82 Å, order 0.86; summed over that group's 2 donor atoms, 0.89", "H–Cl 1.69 Å, order 0.47"], "charge_on_the_first_reactants_atoms_e": -0.27, "structure_Å": "Cl 0.00 0.00 0.00; Si 1.52 2.64 -0.06; H 2.39 1.77 0.73; H 0.20 3.02 0.45; Cl 2.53 4.40 -0.42; C 2.88 2.38 -3.32; H 3.03 3.38 -2.87; H 3.83 2.05 -3.76; H 2.13 2.45 -4.13; N 2.49 1.42 -2.30; C 2.32 0.08 -2.84; H 2.01 -0.61 -2.03; H 1.56 0.04 -3.65; H 3.29 -0.25 -3.24; N 1.26 1.84 -1.68; H 0.63 2.32 -2.33; H 0.69 0.94 -1.22"}]}], "rates": {"°C": [100, 200, 300, 400], "log10_rate_constant_cm3_per_molecule_and_s": {"ωB97M-V": [-19.9, -18.9, -18.2, -17.7], "PW6B95-D3(BJ)": [-20.5, -19.4, -18.6, -18.0], "PBE0-D3(BJ)": [-18.7, -18.0, -17.4, -17.1], "r²SCAN-D4": [-18.7, -17.9, -17.4, -17.0], "CCSD(T)": [-20.3, -19.2, -18.4, -17.9], "range": [1.8, 1.5, 1.2, 1.0]}, "ωB97M-V_log10_chance_per_collision": [-10.5, -9.5, -8.9, -8.4], "ωB97M-V_limited_at_300_°C_by": "a saddle", "ωB97M-V_tunnelling_factor_at_the_highest_saddle": [1.0, 1.0, 1.0, 1.0]}, "run_times": ["search over shapes, conformers and spins, with the learned potential OrbMol-v2, 4 runs (2 to 15 atoms): 10 to 44 s each on 4 vCPUs (AMD EPYC, Intel Xeon).", "ωB97X-D3(BJ) relaxations and vibrations, and single points in four functionals, in PySCF, 3 runs (2 to 12 atoms): 8 to 291 s each on 4 vCPUs (AMD EPYC).", "ωB97X-D3(BJ) relaxations and vibrations, and single points in four functionals, in PySCF (15 atoms): 468 s on 8 vCPUs (Intel Xeon).", "search for a reaction's path, with the learned potential OrbMol-v2, 2 runs (17 atoms): 417 to 1,087 s each on 16 vCPUs (AMD EPYC).", "ωB97X-D3(BJ) saddle search and vibrations, and single points in four functionals, in PySCF (17 atoms): 960 s on 8 vCPUs (Intel Xeon).", "CCSD(T) in a triple-zeta basis, and MP2 in that and a quadruple-zeta one, in PySCF, 2 runs (15 to 17 atoms): 1,104 to 2,331 s each on 16 vCPUs (Intel Xeon).", "CCSD(T) in a triple-zeta basis, and MP2 in that and a quadruple-zeta one, in PySCF, 2 runs (2 to 5 atoms): 4 to 63 s each on 4 vCPUs (AMD EPYC).", "CCSD(T) in a triple-zeta basis, and MP2 in that and a quadruple-zeta one, in PySCF (12 atoms): 357 s on 8 vCPUs (AMD EPYC)."]}